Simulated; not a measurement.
{"title": "Ordered monolayers of R–SO₃H (R = butyl) on bare Cu(100)", "method": "Plane-wave PAW DFT in VASP 6.6.1, at 0 K with no vibrations. rev-vdW-DF2 relaxed the structures, and r²SCAN+rVV10, optB88-vdW and BEEF-vdW are single points on those. The three vdW-DFs use VASP's recommended PAW datasets at 500 eV, and r²SCAN+rVV10 harder ones at 600 eV. The single points have real-space projectors, a dipole correction and on a metal a finer mesh of k-points than the relaxations. Smearing is Gaussian, of 0.15 eV on a metal and otherwise 0.03, and energies are extrapolated to none. At each density, rigid molecules with extended chains were packed from random starts, the learned potential PET-MAD-S with D3 relaxed and varied the best of those, and DFT relaxed the lowest few. The free molecule is the lowest of up to four conformers, with its chain extended. Where a layer seemed to lie too high it had a further start, which was built from a like layer with another tail or on a like face, or came from a longer search on the potential.", "known_errors": "This kind of calculation missed our marks against measured monolayers, each of which was compared at its measured density, or else at the one with the lowest energy per molecule. For 33 layers the change of work function was off by 0.5 to 0.6 eV (69 to 87%, by the functional), mostly too negative, which is about as poor as guessing one value. Only 8 of those were measured from a clean face, and there rev-vdW-DF2 was off by 0.4 eV (56%). The tilts of 22 were off by 23° (109%), mostly too large. The thicknesses of 13 were off by 18%, and the densities of 18 by 19%, both mostly too small. The energies are unchecked. A second, harder search of 55 random layers found a packing over 0.1 eV lower for 3 of them, by up to 0.3 eV (16%). It moved their changes of work function, which depend strongly on the packing, by about 0.14 eV (12%) on average, and by up to 1.6 eV. Finer k-points moved 16 layers' energies by at most 0.02 eV (0.3% on average). The layer is a perfect crystal with at most three molecules in its cell, on a flat face. So small a cell can space the heads unevenly, which overstates a layer's crowding. A real layer has disordered chains, domains and pinholes, and may rebuild the face, as thiolates do on Cu, Ag and Au by binding adatoms. The search started from the stated form of the head, with acidic protons free to move, so another form may be lower. No barrier to forming the layer, or to its falling apart, was calculated. The energies leave out the entropy that a gas loses on binding, and any solvent, so they don't by themselves say which density forms. ", "face": {"name": "bare Cu(100)", "made": "The slab was cut from the bulk crystal, with 4 atomic layers. The lowest 2 are held at the bulk's places. It keeps the lattice constants of r²SCAN+rVV10, and was relaxed again in each layer's own cell."}, "molecule": {"formula": "C₄H₁₀O₃S", "smiles": "OS(=O)(=O)CCCC", "R": "butyl"}, "equation": "R–SO₃H → RSO₃* + ½ H₂", "notation": "* marks what is on the face, and a negative energy is downhill from the clean face and the gas. A tilt is from the face's normal, and the thickness runs from the clean face's highest atom to each molecule's highest, both other than H, and is averaged over the cell's molecules. The change of work function is that of the vacuum level over the face, against that under the slab.", "layers": [{"molecules_per_nm²": 5.26, "area_per_molecule_Å²": 19.0, "molecules_in_the_cell": 2, "k_points": "8×6", "energy_of_the_equation_per_molecule_eV": {"rev-vdW-DF2": -1.48, "r²SCAN+rVV10": -1.85, "optB88-vdW": -1.77, "BEEF-vdW": -0.97}, "energy_per_area_in_rev-vdW-DF2_eV_per_nm²": -7.8, "change_of_work_function_eV": {"rev-vdW-DF2": -0.58, "r²SCAN+rVV10": -0.59, "optB88-vdW": -0.52, "BEEF-vdW": -0.39}, "work_function_of_the_clean_slab_eV": {"rev-vdW-DF2": 4.81, "r²SCAN+rVV10": 4.66, "optB88-vdW": 4.83, "BEEF-vdW": 4.74}, "tilt_of_each_tail_degrees": [17, 37], "thickness_Å": 7.4, "gauche_bonds_within_the_cell's_tails": 0, "each_molecule's_bonds_to_the_face_Å": ["O–Cu 1.99, O–Cu 2.13", "O–Cu 2.04, O–Cu 2.04, O–Cu 2.18, O–Cu 2.19"], "packings_relaxed_with_the_potential": 78, "DFT's_other_packings_above_it_eV_per_molecule": [0.12, 0.18, 0.19]}, {"molecules_per_nm²": 4.51, "area_per_molecule_Å²": 22.2, "molecules_in_the_cell": 2, "k_points": "5×7", "energy_of_the_equation_per_molecule_eV": {"rev-vdW-DF2": -1.61, "r²SCAN+rVV10": -1.98, "optB88-vdW": -1.89, "BEEF-vdW": -1.23}, "energy_per_area_in_rev-vdW-DF2_eV_per_nm²": -7.2, "change_of_work_function_eV": {"rev-vdW-DF2": -1.21, "r²SCAN+rVV10": -1.23, "optB88-vdW": -1.16, "BEEF-vdW": -1.01}, "work_function_of_the_clean_slab_eV": {"rev-vdW-DF2": 4.81, "r²SCAN+rVV10": 4.65, "optB88-vdW": 4.83, "BEEF-vdW": 4.73}, "tilt_of_each_tail_degrees": [41, 35], "thickness_Å": 7.0, "gauche_bonds_within_the_cell's_tails": 0, "each_molecule's_bonds_to_the_face_Å": ["O–Cu 2.06, O–Cu 2.08, O–Cu 2.10", "O–Cu 2.05, O–Cu 2.08, O–Cu 2.25"], "packings_relaxed_with_the_potential": 80, "DFT's_other_packings_above_it_eV_per_molecule": [0.0, 0.07]}, {"molecules_per_nm²": 3.94, "area_per_molecule_Å²": 25.4, "molecules_in_the_cell": 1, "k_points": "8×9", "energy_of_the_equation_per_molecule_eV": {"rev-vdW-DF2": -1.6, "r²SCAN+rVV10": -1.97, "optB88-vdW": -1.86, "BEEF-vdW": -1.28}, "energy_per_area_in_rev-vdW-DF2_eV_per_nm²": -6.3, "change_of_work_function_eV": {"rev-vdW-DF2": -2.01, "r²SCAN+rVV10": -2.07, "optB88-vdW": -1.95, "BEEF-vdW": -1.81}, "work_function_of_the_clean_slab_eV": {"rev-vdW-DF2": 4.81, "r²SCAN+rVV10": 4.66, "optB88-vdW": 4.82, "BEEF-vdW": 4.73}, "tilt_of_each_tail_degrees": [48], "thickness_Å": 6.6, "gauche_bonds_within_the_cell's_tails": 0, "each_molecule's_bonds_to_the_face_Å": ["O–Cu 2.17, O–Cu 2.21, O–Cu 2.21, O–Cu 2.21"], "packings_relaxed_with_the_potential": 76, "DFT's_other_packings_above_it_eV_per_molecule": [0.12]}], "between_the_densities": {"molecules_per_nm²_with_the_lowest_energy_per_molecule": {"rev-vdW-DF2": 4.51, "r²SCAN+rVV10": 4.51, "optB88-vdW": 4.51, "BEEF-vdW": 3.94}, "one_density_is_within_0.05_eV_of_the_lowest_in_every_method": true, "energy_of_each_added_molecule_eV": {"from 3.94 to 4.51 per nm²": {"rev-vdW-DF2": -1.7, "r²SCAN+rVV10": -2.0, "optB88-vdW": -2.1, "BEEF-vdW": -0.9}, "from 4.51 to 5.26 per nm²": {"rev-vdW-DF2": -0.7, "r²SCAN+rVV10": -1.1, "optB88-vdW": -1.0, "BEEF-vdW": 0.6}}, "note": "An added molecule's energy is a small difference between two layers, which magnifies their errors several times."}, "structure_of_one_layer": {"molecules_per_nm²": 4.51, "cell_Å": [[-7.552, 2.518, 0.0], [-2.518, -5.035, 0.0], [0.0, 0.0, 30.0]], "atoms_Å": ["Cu -6.29 -1.26 1.00 held", "Cu -5.04 0.00 2.78 held", "Cu -3.78 1.25 4.61", "Cu -5.04 -2.50 6.34", "Cu -6.29 1.26 1.00 held", "Cu -7.55 -2.52 2.78 held", "Cu -6.31 -1.25 4.64", "Cu -5.04 -0.07 6.44", "Cu -3.78 -1.26 1.00 held", "Cu -2.52 0.00 2.78 held", "Cu -3.75 -3.79 4.63", "Cu -2.59 -2.44 6.44", "Cu -3.78 1.26 1.00 held", "Cu -5.04 -2.52 2.78 held", "Cu -3.76 -1.24 4.62", "Cu -2.49 0.05 6.47", "Cu -1.26 -1.26 1.00 held", "Cu 0.00 0.00 2.78 held", "Cu -8.81 -1.26 4.66", "Cu -7.57 -0.04 6.50", "Cu -3.78 -3.78 1.00 held", "Cu -2.52 -2.52 2.78 held", "Cu -1.25 -1.25 4.68", "Cu 0.03 -0.01 6.49", "Cu -8.81 -1.26 1.00 held", "Cu -7.55 0.00 2.78 held", "Cu -6.31 1.25 4.66", "Cu -7.50 -2.56 6.46", "O -7.82 -0.55 8.50", "S -9.19 -0.93 8.93", "O -9.60 -2.28 8.49", "O -10.19 0.10 8.54", "C -9.15 -0.98 10.71", "C -10.47 -1.50 11.29", "C -10.44 -1.50 12.82", "C -11.74 -2.05 13.42", "H -8.92 0.05 11.02", "H -8.29 -1.63 10.95", "H -11.30 -0.87 10.93", "H -10.65 -2.52 10.91", "H -10.27 -0.48 13.19", "H -9.58 -2.11 13.18", "H -12.60 -1.45 13.09", "H -11.72 -2.05 14.52", "H -11.91 -3.09 13.09", "O -2.53 0.55 8.46", "S -3.76 1.01 9.16", "O -4.93 1.04 8.19", "O -3.60 2.27 9.86", "C -4.18 -0.25 10.35", "C -5.27 0.21 11.31", "C -5.51 -0.81 12.44", "C -6.50 -0.30 13.48", "H -3.23 -0.45 10.88", "H -4.47 -1.15 9.79", "H -4.99 1.18 11.76", "H -6.21 0.37 10.74", "H -4.54 -1.03 12.93", "H -5.86 -1.75 12.00", "H -6.12 0.61 13.98", "H -6.69 -1.05 14.26", "H -7.47 -0.04 13.02"]}, "run_times": ["rev-vdW-DF2 relaxation of a molecule in VASP, with the learned potential PET-MAD-S choosing the steps, 3 runs (18 atoms): 219 to 421 s each on 32 vCPUs (AMD EPYC, Intel Xeon).", "single points of a molecule in VASP, in rev-vdW-DF2, optB88-vdW, BEEF-vdW (18 atoms): 311 s on 32 vCPUs (AMD EPYC).", "single points of a molecule in VASP, in r²SCAN+rVV10 (18 atoms): 372 s on 32 vCPUs (AMD EPYC).", "rev-vdW-DF2 relaxation of a molecule in VASP, with the learned potential PET-MAD-S choosing the steps (2 atoms): 160 s on 8 vCPUs (AMD EPYC).", "single points of a molecule in VASP, in rev-vdW-DF2, optB88-vdW, BEEF-vdW (2 atoms): 206 s on 8 vCPUs (AMD EPYC).", "single points of a molecule in VASP, in r²SCAN+rVV10 (2 atoms): 183 s on 8 vCPUs (AMD EPYC).", "search over packings with the learned potential PET-MAD-S and D3, 2 runs (58 to 62 atoms): 254 to 417 s each on 32 vCPUs (AMD EPYC).", "rev-vdW-DF2 relaxation in VASP, with the learned potential PET-MAD-S choosing the steps, 7 runs (58 to 62 atoms): 1,053 to 1,512 s each on 32 vCPUs (AMD EPYC, Intel Xeon).", "rev-vdW-DF2 relaxation in VASP, with the learned potential PET-MAD-S choosing the steps, 11 runs (16 to 33 atoms): 535 to 1,199 s each on 16 vCPUs (AMD EPYC, Intel Xeon).", "single points in VASP, in rev-vdW-DF2, optB88-vdW, BEEF-vdW, 3 runs (58 to 62 atoms): 1,653 to 1,833 s each on 32 vCPUs (AMD EPYC).", "single points in VASP, in rev-vdW-DF2, optB88-vdW, BEEF-vdW, 5 runs (16 to 33 atoms): 1,180 to 2,048 s each on 16 vCPUs (AMD EPYC).", "single points in VASP, in r²SCAN+rVV10, 6 runs (16 to 62 atoms): 610 to 1,756 s each on 32 vCPUs (AMD EPYC, Intel Xeon).", "single points in VASP, in rev-vdW-DF2, with spin, 2 runs (58 to 62 atoms): 589 to 609 s each on 32 vCPUs (AMD EPYC, Intel Xeon).", "search over packings with the learned potential PET-MAD-S and D3 (33 atoms): 149 s on 16 vCPUs (AMD EPYC).", "single points in VASP, in rev-vdW-DF2, with spin (33 atoms): 451 s on 16 vCPUs (AMD EPYC)."]}